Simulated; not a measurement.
{"series": "Wet etching by F⁻, with 3 further water molecules: SiF₃ bound to a dopant", "what_changes": "the group that leaves", "about": "These values are gathered from the members' own records, and the series may have further members that aren't given here. A pair of members is compared in the methods that have both. The methods disagree on it if two put it in opposite orders, each by more than any stated margin, and it's otherwise too close to tell if one is within that margin. Signs are counted likewise. A percentage is null where the mean size is within the margin. Agreement between methods doesn't show that they're right.", "quantities": [{"quantity": "the free-energy barrier at 25 °C, in kJ/mol, as the largest rise from the separate reactants, their complex or an intermediate", "methods_and_checks": ["Each cluster is a free molecule, whose name gives the bond that breaks after a dash, or as atoms 1 and 2 of its SMILES, and one step's rate isn't a film's etch rate. The functionals' values are def2-TZVPD single points by PySCF 2.15.1, in SMD water unless another continuum is named, on B3LYP-D4's structures, which a learned potential proposed, and with B3LYP-D4's vibrations. Any CCSD(T) is Psi4 1.11's DLPNO, with MP2's correction to the basis limit and ωB97M-V's solvation. The separate reactants are the cluster alone, and the etchant with its waters, each at 1 mol/L but for water, which is pure. Every method's barrier is along the path whose top is the lowest found by ωB97M-V, though it may start from a minimum beside that path, and every method's highest free energy is on that same path, which needn't be the lowest by the other methods. These calculations missed their check against measurements. ωB97M-V's barriers are 13 kJ/mol (17%) off on average for molecules in water, and order 49 of 53 clearly different pairs rightly, but its differences are about as far off as the measured ones are large. Against films' etch rates it's 27 kJ/mol (30%) off for Si, Ge and their compounds, and 44 (54%) too low for metals' oxides. It orders only 24 of 35 clear pairs of films rightly, and wrongly makes nitride faster than silica in dilute HF, and Ge slower than Si in H₂O₂."], "members": [{"member": "SiF₃–SiH₃", "note": "Associative.", "ωB97M-V": 74.4, "PBE0-D3(BJ)": 77.1, "r²SCAN-D4": 66.9, "LC-ωPBE-D3(BJ)": 91.4, "CCSD(T)": 82.0, "ωB97M-V in C-PCM": 72.2}, {"member": "SiF₃–BH₃⁻", "note": "Associative. Its record lists a doubt.", "ωB97M-V": 138.8, "PBE0-D3(BJ)": 134.3, "r²SCAN-D4": 117.4, "LC-ωPBE-D3(BJ)": 136.7, "CCSD(T)": 147.3, "ωB97M-V in C-PCM": 137.4}, {"member": "SiF₃–PH₂", "note": "Associative.", "ωB97M-V": 59.2, "PBE0-D3(BJ)": 52.4, "r²SCAN-D4": 43.2, "LC-ωPBE-D3(BJ)": 52.1, "CCSD(T)": 72.7, "ωB97M-V in C-PCM": 60.0}, {"member": "SiF₃–AsH₂", "note": "Associative.", "ωB97M-V": 47.8, "PBE0-D3(BJ)": 52.1, "r²SCAN-D4": 41.1, "LC-ωPBE-D3(BJ)": 55.5, "CCSD(T)": 48.3, "ωB97M-V in C-PCM": 56.5}, {"member": "SiF₃–SbH₂", "note": "Associative. Its record lists a doubt.", "ωB97M-V": 34.2, "PBE0-D3(BJ)": 36.3, "r²SCAN-D4": 32.1, "LC-ωPBE-D3(BJ)": 38.4, "CCSD(T)": 37.6, "ωB97M-V in C-PCM": 43.0}], "agreement": {"margin": 4.0, "all methods": {"on_each_member's_sign": {"agree": 5, "disagree": 0}, "on_each_pair's_order": {"agree": 9, "disagree": 0, "too_close_to_tell": 1}}, "PBE0-D3(BJ) against ωB97M-V": {"on_each_member's_sign": {"agree": 5, "disagree": 0}, "on_each_pair's_order": {"agree": 9, "disagree": 0, "too_close_to_tell": 1}, "mean_difference": -0.44, "mean_absolute_difference_as_percent_of_the_mean_size": 5.8, "mean_absolute_difference_in_changes_between_members_as_percent_of_their_mean_size": 12.5}, "r²SCAN-D4 against ωB97M-V": {"on_each_member's_sign": {"agree": 5, "disagree": 0}, "on_each_pair's_order": {"agree": 9, "disagree": 0, "too_close_to_tell": 1}, "mean_difference": -10.7, "mean_absolute_difference_as_percent_of_the_mean_size": 15.2, "mean_absolute_difference_in_changes_between_members_as_percent_of_their_mean_size": 20.3}, "LC-ωPBE-D3(BJ) against ωB97M-V": {"on_each_member's_sign": {"agree": 5, "disagree": 0}, "on_each_pair's_order": {"agree": 9, "disagree": 0, "too_close_to_tell": 1}, "mean_difference": 3.94, "mean_absolute_difference_as_percent_of_the_mean_size": 10.8, "mean_absolute_difference_in_changes_between_members_as_percent_of_their_mean_size": 24.6}, "CCSD(T) against ωB97M-V": {"on_each_member's_sign": {"agree": 5, "disagree": 0}, "on_each_pair's_order": {"agree": 10, "disagree": 0}, "mean_difference": 6.7, "mean_absolute_difference_as_percent_of_the_mean_size": 9.5, "mean_absolute_difference_in_changes_between_members_as_percent_of_their_mean_size": 13.2}, "ωB97M-V in C-PCM against ωB97M-V": {"on_each_member's_sign": {"agree": 5, "disagree": 0}, "on_each_pair's_order": {"agree": 9, "disagree": 0, "too_close_to_tell": 1}, "mean_difference": 2.94, "mean_absolute_difference_as_percent_of_the_mean_size": 6.2, "mean_absolute_difference_in_changes_between_members_as_percent_of_their_mean_size": 13.6}}}, {"quantity": "the path's highest free energy above the separate reactants at 25 °C, in kJ/mol", "methods_and_checks": ["Each cluster is a free molecule, whose name gives the bond that breaks after a dash, or as atoms 1 and 2 of its SMILES, and one step's rate isn't a film's etch rate. The functionals' values are def2-TZVPD single points by PySCF 2.15.1, in SMD water unless another continuum is named, on B3LYP-D4's structures, which a learned potential proposed, and with B3LYP-D4's vibrations. Any CCSD(T) is Psi4 1.11's DLPNO, with MP2's correction to the basis limit and ωB97M-V's solvation. The separate reactants are the cluster alone, and the etchant with its waters, each at 1 mol/L but for water, which is pure. Every method's barrier is along the path whose top is the lowest found by ωB97M-V, though it may start from a minimum beside that path, and every method's highest free energy is on that same path, which needn't be the lowest by the other methods. These calculations missed their check against measurements. ωB97M-V's barriers are 13 kJ/mol (17%) off on average for molecules in water, and order 49 of 53 clearly different pairs rightly, but its differences are about as far off as the measured ones are large. Against films' etch rates it's 27 kJ/mol (30%) off for Si, Ge and their compounds, and 44 (54%) too low for metals' oxides. It orders only 24 of 35 clear pairs of films rightly, and wrongly makes nitride faster than silica in dilute HF, and Ge slower than Si in H₂O₂."], "members": [{"member": "SiF₃–SiH₃", "ωB97M-V": 51.2, "PBE0-D3(BJ)": 59.4, "r²SCAN-D4": 43.9, "LC-ωPBE-D3(BJ)": 74.3, "CCSD(T)": 63.4, "ωB97M-V in C-PCM": 45.8}, {"member": "SiF₃–BH₃⁻", "ωB97M-V": 138.8, "PBE0-D3(BJ)": 134.3, "r²SCAN-D4": 117.4, "LC-ωPBE-D3(BJ)": 136.7, "CCSD(T)": 147.3, "ωB97M-V in C-PCM": 137.4}, {"member": "SiF₃–PH₂", "ωB97M-V": 36.5, "PBE0-D3(BJ)": 37.4, "r²SCAN-D4": 32.7, "LC-ωPBE-D3(BJ)": 38.1, "CCSD(T)": 49.2, "ωB97M-V in C-PCM": 43.2}, {"member": "SiF₃–AsH₂", "ωB97M-V": 31.7, "PBE0-D3(BJ)": 36.2, "r²SCAN-D4": 29.2, "LC-ωPBE-D3(BJ)": 39.2, "CCSD(T)": 34.0, "ωB97M-V in C-PCM": 40.6}, {"member": "SiF₃–SbH₂", "ωB97M-V": 34.2, "PBE0-D3(BJ)": 36.0, "r²SCAN-D4": 32.1, "LC-ωPBE-D3(BJ)": 35.2, "CCSD(T)": 37.6, "ωB97M-V in C-PCM": 43.0}], "agreement": {"margin": 4.0, "all methods": {"on_each_member's_sign": {"agree": 5, "disagree": 0}, "on_each_pair's_order": {"agree": 5, "disagree": 0, "too_close_to_tell": 5}}, "PBE0-D3(BJ) against ωB97M-V": {"on_each_member's_sign": {"agree": 5, "disagree": 0}, "on_each_pair's_order": {"agree": 7, "disagree": 0, "too_close_to_tell": 3}, "mean_difference": 2.18, "mean_absolute_difference_as_percent_of_the_mean_size": 6.8, "mean_absolute_difference_in_changes_between_members_as_percent_of_their_mean_size": 12.5}, "r²SCAN-D4 against ωB97M-V": {"on_each_member's_sign": {"agree": 5, "disagree": 0}, "on_each_pair's_order": {"agree": 7, "disagree": 0, "too_close_to_tell": 3}, "mean_difference": -7.42, "mean_absolute_difference_as_percent_of_the_mean_size": 12.7, "mean_absolute_difference_in_changes_between_members_as_percent_of_their_mean_size": 18.8}, "LC-ωPBE-D3(BJ) against ωB97M-V": {"on_each_member's_sign": {"agree": 5, "disagree": 0}, "on_each_pair's_order": {"agree": 7, "disagree": 0, "too_close_to_tell": 3}, "mean_difference": 6.22, "mean_absolute_difference_as_percent_of_the_mean_size": 12.1, "mean_absolute_difference_in_changes_between_members_as_percent_of_their_mean_size": 24.6}, "CCSD(T) against ωB97M-V": {"on_each_member's_sign": {"agree": 5, "disagree": 0}, "on_each_pair's_order": {"agree": 8, "disagree": 0, "too_close_to_tell": 2}, "mean_difference": 7.82, "mean_absolute_difference_as_percent_of_the_mean_size": 13.4, "mean_absolute_difference_in_changes_between_members_as_percent_of_their_mean_size": 12.8}, "ωB97M-V in C-PCM against ωB97M-V": {"on_each_member's_sign": {"agree": 5, "disagree": 0}, "on_each_pair's_order": {"agree": 5, "disagree": 0, "too_close_to_tell": 5}, "mean_difference": 3.52, "mean_absolute_difference_as_percent_of_the_mean_size": 10.7, "mean_absolute_difference_in_changes_between_members_as_percent_of_their_mean_size": 16.8}}}]}